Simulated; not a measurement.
{"formula": "FrTl5Cl6", "space_group": "C2/m", "property": "orbital make-up of the electronic states", "method": {"name": "r²SCAN+rVV10, with Löwdin's projections of the states", "program": "our DFT code", "known_error": "In our tests on 61 crystals, our DFT code and VASP agreed within 0.05 eV on a centre and 1 point on a share nine times in ten, but another choice of orbitals often changes a share by 10 to 60% of itself, and typically moves a centre by 0.1 eV, or by 0.3 for an early metal's d and 0.7 for a metal's p."}, "notes": ["Our DFT code projects the states on free atoms' orbitals, made orthogonal by Löwdin's method, and our own script averages over energy, so counts and shares are approximate.", "A shell's centre is the mean energy of the middle 80% of its filled states, over all its element's atoms, and its marks are the means around their 10% and 90% points. Its count includes its share of the bonds, so a formally empty shell has one too.", "Energies are from the valence-band top, and states are counted down to −17 eV. A shell may have gaps between its marks, so its centre is a mean and needn't be a level. Weight in a distant band can pull a mark far out, and the centre too.", "The shares of the highest filled and the lowest empty state are means over any states that are degenerate with them. Those within 0.3 eV can differ, since a flatter band nearby can outweigh that state.", "The rest of the states lies in shells that aren't named, such as most elements' outer s, or in no orbital, as between the atoms. Most metals' empty p shells aren't projected on, so their neighbours' counts and shares take in part of that weight.", "These states are calculated without spin–orbit coupling, which would split Tl 6p.", "The remaining notes are on the crystal's structure and ground state.", "Nearly all the compounds of Fr from which the hull is built are copies of like elements' compounds, so a missing competing phase is likelier than usual.", "Without spin–orbit coupling, the gap in r²SCAN+rVV10 of a halide of Tl or Pb is typically about 10% too narrow.", "With spin–orbit coupling a gap in r²SCAN+rVV10 is usually too narrow, so it needn't be nearer the real one than the gap without."], "structure": {"cell": {"a": 7.991, "b": 13.437, "c": 7.96, "beta": 108.52}, "sites": [["Fr", "2a", 0, 0, 0], ["Tl", "2d", 0, 0.5, 0.5], ["Tl", "4g", 0, 0.3291, 0], ["Tl", "4h", 0, 0.1586, 0.5], ["Cl", "4i", 0.2854, 0, 0.764], ["Cl", "8j", 0.2298, 0.3219, 0.7294]], "relaxed_in": "r²SCAN+rVV10", "starting_structure": "a guess, made by putting other elements into another crystal's structure, with its cell estimated from like compounds, by learned potentials and a fit to DFT's volumes"}, "values": {"filled_shells": {"Tl 6s": {"electrons_per_atom": 1.9, "centre_eV": -3.44, "lower_mark_eV": -4.8, "upper_mark_eV": -0.5}, "Tl 6p": {"electrons_per_atom": 0.8, "centre_eV": null, "lower_mark_eV": null, "upper_mark_eV": -1.5}, "Cl 3p": {"electrons_per_atom": 5.5, "centre_eV": -1.96, "lower_mark_eV": -3.6, "upper_mark_eV": -0.8}}, "shares_within_0.3_eV_of_the_valence_band_top_percent": {"Cl 3p": 62, "Tl 6s": 35, "Tl 6p": 1, "the rest": 1}, "shares_within_0.3_eV_of_the_conduction_band_bottom_percent": {"Tl 6p": 79, "Cl 3p": 3, "Tl 6s": 2, "the rest": 16}, "shares_of_the_highest_filled_state_percent": {"Cl 3p": 62, "Tl 6s": 37, "the rest": 1}, "shares_of_the_lowest_empty_state_percent": {"Tl 6p": 84, "Cl 3p": 1, "the rest": 15}}, "ground_state": {"method": "r²SCAN+rVV10", "program": "our DFT code", "energy_above_hull_meV_per_atom": 46, "magnetic_order": "none"}, "notes_on_the_results": {"notes": ["Part of Tl 6p lies far down, among the s bands, which pull its lower mark down to −14.3 eV, and can pull its centre too, which comes out at −4.46 eV, so neither is given as a value."]}, "run_times": {"this_property": ["Our DFT code, r²SCAN+rVV10 single point with density of states (12 atoms, 4×4×4 k-mesh, 648-point k-mesh for the density of states): 66 s on 16 vCPUs (Intel Xeon)."]}}